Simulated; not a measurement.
{"formula": "K2Cm2Ti3O10", "space_group": "I4/mmm", "property": "Bader charges", "method": {"name": "r²SCAN, with Bader's analysis of the density", "program": "our DFT code", "known_error": "In our tests on over 100 crystals, our DFT code's and VASP's mean charges of an element differed by 0.01 e in the median, and by about 0.3 e at most, in perchlorates, where our DFT code's match a calculation with all the electrons."}, "notes": ["Sites are numbered by element in the order of the structure's list, and are given only where an element's atoms differ by 0.05 e or more.", "A Bader charge is not an oxidation state: in a salt it's usually smaller, and in an alloy it also counts how the atoms share the space.", "Our own script averages the atoms' charges, and gives any maximum of the density on a bond between two like atoms of a non-metal or metalloid to those atoms.", "The values leave out spin–orbit coupling.", "The remaining notes are on the crystal's structure and ground state.", "Nearly all the compounds of Cm from which the hull is built are copies of like elements' compounds, so a missing competing phase is likelier than usual.", "The gap in r²SCAN is typically 20 to 30% too narrow, by our tests.", "With spin–orbit coupling a gap in r²SCAN is usually too narrow, so it needn't be nearer the real one than the gap without.", "r²SCAN can choose the wrong magnetic order, or give one to a crystal that really has none."], "caution": "The crystal's structure or ground state is in some doubt; see the notes after the results.", "values": {"mean_charges_e": {"K": 0.84, "Cm": 2.17, "Ti": 2.31, "O": -1.29}, "charges_of_unlike_sites_e": {"O1": -1.32, "O2": -1.33, "O3": -1.21, "O4": -1.3}, "mean_basin_volumes_Å3": {"K": 18.6, "Cm": 16.6, "Ti": 6.7, "O": 12.9}}, "structure": {"cell": {"a": 3.856, "c": 29.533}, "sites": [["K", "4e", 0, 0, 0.2921], ["Cm", "4e", 0, 0, 0.4281], ["Ti", "2a", 0, 0, 0], ["Ti", "4e", 0, 0, 0.1394], ["O", "4c", 0, 0.5, 0], ["O", "4e", 0, 0, 0.0646], ["O", "4e", 0, 0, 0.1986], ["O", "8g", 0, 0.5, 0.1257]], "relaxed_in": "r²SCAN", "starting_structure": "a guess, made by putting other elements into another crystal's structure, with its cell estimated from like compounds, by learned potentials and a fit to DFT's volumes"}, "ground_state": {"method": "r²SCAN", "program": "our DFT code", "energy_above_hull_meV_per_atom": 15, "magnetic_order": "antiferromagnetic"}, "notes_on_the_results": {"notes": ["The remaining notes are on the crystal's structure and ground state.", "The ground state's band edges weren't searched for again with spin–orbit coupling, so its gap with that may be too wide."]}, "run_times": {"this_property": ["Our DFT code, r²SCAN single point with Bader charges (34 atoms, 100 k-points, spin-polarised): 46 s on 16 vCPUs (Intel Xeon)."]}}